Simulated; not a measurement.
{"series": "Nb clusters on Ta(110)", "what_changes": "the number of atoms", "about": "These values are gathered from the members' own records, and the series may have further members that aren't given here. A pair of members is compared in the methods that have both. The methods disagree on it if two put it in opposite orders, each by more than any stated margin, and it's otherwise too close to tell if one is within that margin. Signs are counted likewise. A percentage is null where the mean size is within the margin. Agreement between methods doesn't show that they're right.", "quantities": [{"quantity": "binding of the last atom, against a lone adatom, in eV", "methods_and_checks": ["Slab DFT in our DFT code, on the lowest flat and heaped clusters that a search with learned potentials and DFT found. Each semilocal method relaxed those, and any hybrid's or VASP's values are single points. A positive binding is a gain. One that breaks or much stretches a bond of the slab counts as reacted, and is used only where no other was found, or where most clusters react. A cluster is heaped if an atom sits on top of others, or stands over 1.2 Å above one and clearly further from the slab, so an upright one counts. Any other is called flat, and can be tilted, puckered or even three-dimensional. Either may be a saddle. This method missed our own marks against measurements. In r²SCAN+rVV10, dimers' binding on metals had a median error of 47% (0.09 eV; always guessing the measured median gives 34%), too strong in 6 of 14, with the right sign in 10 of 11 changes over 0.1 eV. Lone atoms' binding, nearly all on metals, had a median error of 26% (0.53 eV; always guessing the measured median gives 15%), too strong in 21 of 26, with the right sign in 48 of 62 changes over 0.1 eV. Whether the flat cluster of six is the lower gave the observed wetting in 50 of 59 pairs, and wrongly said 'wets' in 9 and 'does not wet' in 0, while guessing that metals alone are wetted gets 50. No nitride, silica or passivated face was among these. The search can miss a form's lowest cluster, and the slab, its mesh or a sheet's cell can be too small. A search of twice the effort from another seed, on 25 random pairs whose surface mostly stays intact, ended over 0.1 eV lower for 8 of 129 structures and as much higher for 1 (by at most 1.2 eV, or 11% of that one's binding against free atoms). It found 6 forms that the first hadn't, and missed 3. With a denser mesh (and a metal one layer thicker) or a wider sheet, the binding per atom of 12 clusters of four against free atoms moved by at most 0.09 eV (2%). Heaped less flat moved by at most 0.11 eV (10% of its mean size), but for one case whose new search missed the lowest heap, by 2.0 eV."], "members": [{"member": "2 atoms", "note": "Its own record lists doubts.", "r²SCAN+rVV10": 0.54, "RPBE": 0.69, "PBEsol": 0.79}, {"member": "3 atoms", "note": "Its own record lists doubts.", "r²SCAN+rVV10": 0.7, "RPBE": 0.74, "PBEsol": 0.91}, {"member": "4 atoms", "note": "Its own record lists doubts.", "r²SCAN+rVV10": 0.77, "RPBE": 0.85, "PBEsol": 1.04}, {"member": "5 atoms", "note": "Its own record lists doubts.", "r²SCAN+rVV10": 0.76, "RPBE": 0.72, "PBEsol": 0.9}, {"member": "6 atoms", "note": "Its own record lists doubts.", "r²SCAN+rVV10": 0.83, "RPBE": 0.8, "PBEsol": 0.98}], "agreement": {"margin": 0.05, "all methods": {"on_each_member's_sign": {"agree": 5, "disagree": 0}, "on_each_pair's_order": {"agree": 5, "disagree": 1, "too_close_to_tell": 4}}, "RPBE against r²SCAN+rVV10": {"on_each_member's_sign": {"agree": 5, "disagree": 0}, "on_each_pair's_order": {"agree": 5, "disagree": 0, "too_close_to_tell": 5}, "mean_difference": 0.04, "mean_absolute_difference_as_percent_of_the_mean_size": 9.4, "mean_absolute_difference_in_changes_between_members_as_percent_of_their_mean_size": 75.4}, "PBEsol against r²SCAN+rVV10": {"on_each_member's_sign": {"agree": 5, "disagree": 0}, "on_each_pair's_order": {"agree": 7, "disagree": 1, "too_close_to_tell": 2}, "mean_difference": 0.204, "mean_absolute_difference_as_percent_of_the_mean_size": 28.3, "mean_absolute_difference_in_changes_between_members_as_percent_of_their_mean_size": 55.4}}}, {"quantity": "energy per atom over the bulk metal, in eV", "methods_and_checks": ["Slab DFT in our DFT code, on the lowest flat and heaped clusters that a search with learned potentials and DFT found. Each semilocal method relaxed those, and any hybrid's or VASP's values are single points. A positive binding is a gain. One that breaks or much stretches a bond of the slab counts as reacted, and is used only where no other was found, or where most clusters react. A cluster is heaped if an atom sits on top of others, or stands over 1.2 Å above one and clearly further from the slab, so an upright one counts. Any other is called flat, and can be tilted, puckered or even three-dimensional. Either may be a saddle. This method missed our own marks against measurements. In r²SCAN+rVV10, dimers' binding on metals had a median error of 47% (0.09 eV; always guessing the measured median gives 34%), too strong in 6 of 14, with the right sign in 10 of 11 changes over 0.1 eV. Lone atoms' binding, nearly all on metals, had a median error of 26% (0.53 eV; always guessing the measured median gives 15%), too strong in 21 of 26, with the right sign in 48 of 62 changes over 0.1 eV. Whether the flat cluster of six is the lower gave the observed wetting in 50 of 59 pairs, and wrongly said 'wets' in 9 and 'does not wet' in 0, while guessing that metals alone are wetted gets 50. No nitride, silica or passivated face was among these. The search can miss a form's lowest cluster, and the slab, its mesh or a sheet's cell can be too small. A search of twice the effort from another seed, on 25 random pairs whose surface mostly stays intact, ended over 0.1 eV lower for 8 of 129 structures and as much higher for 1 (by at most 1.2 eV, or 11% of that one's binding against free atoms). It found 6 forms that the first hadn't, and missed 3. With a denser mesh (and a metal one layer thicker) or a wider sheet, the binding per atom of 12 clusters of four against free atoms moved by at most 0.09 eV (2%). Heaped less flat moved by at most 0.11 eV (10% of its mean size), but for one case whose new search missed the lowest heap, by 2.0 eV."], "members": [{"member": "2 atoms", "note": "Its own record lists doubts.", "r²SCAN+rVV10": 0.67, "RPBE": 0.59, "PBEsol": 0.8}, {"member": "3 atoms", "note": "Its own record lists doubts.", "r²SCAN+rVV10": 0.53, "RPBE": 0.46, "PBEsol": 0.63}, {"member": "4 atoms", "note": "Its own record lists doubts.", "r²SCAN+rVV10": 0.44, "RPBE": 0.37, "PBEsol": 0.51}, {"member": "5 atoms", "note": "Its own record lists doubts.", "r²SCAN+rVV10": 0.39, "RPBE": 0.34, "PBEsol": 0.47}, {"member": "6 atoms", "note": "Its own record lists doubts.", "r²SCAN+rVV10": 0.34, "RPBE": 0.31, "PBEsol": 0.43}], "agreement": {"margin": 0.04, "all methods": {"on_each_member's_sign": {"agree": 5, "disagree": 0}, "on_each_pair's_order": {"agree": 8, "disagree": 0, "too_close_to_tell": 2}}, "RPBE against r²SCAN+rVV10": {"on_each_member's_sign": {"agree": 5, "disagree": 0}, "on_each_pair's_order": {"agree": 8, "disagree": 0, "too_close_to_tell": 2}, "mean_difference": -0.06, "mean_absolute_difference_as_percent_of_the_mean_size": 12.7, "mean_absolute_difference_in_changes_between_members_as_percent_of_their_mean_size": 15.0}, "PBEsol against r²SCAN+rVV10": {"on_each_member's_sign": {"agree": 5, "disagree": 0}, "on_each_pair's_order": {"agree": 8, "disagree": 0, "too_close_to_tell": 2}, "mean_difference": 0.094, "mean_absolute_difference_as_percent_of_the_mean_size": 19.8, "mean_absolute_difference_in_changes_between_members_as_percent_of_their_mean_size": 17.5}}}, {"quantity": "heaped less flat, for the whole cluster (positive if flat is lower), in eV", "methods_and_checks": ["Slab DFT in our DFT code, on the lowest flat and heaped clusters that a search with learned potentials and DFT found. Each semilocal method relaxed those, and any hybrid's or VASP's values are single points. A positive binding is a gain. One that breaks or much stretches a bond of the slab counts as reacted, and is used only where no other was found, or where most clusters react. A cluster is heaped if an atom sits on top of others, or stands over 1.2 Å above one and clearly further from the slab, so an upright one counts. Any other is called flat, and can be tilted, puckered or even three-dimensional. Either may be a saddle. This method missed our own marks against measurements. In r²SCAN+rVV10, dimers' binding on metals had a median error of 47% (0.09 eV; always guessing the measured median gives 34%), too strong in 6 of 14, with the right sign in 10 of 11 changes over 0.1 eV. Lone atoms' binding, nearly all on metals, had a median error of 26% (0.53 eV; always guessing the measured median gives 15%), too strong in 21 of 26, with the right sign in 48 of 62 changes over 0.1 eV. Whether the flat cluster of six is the lower gave the observed wetting in 50 of 59 pairs, and wrongly said 'wets' in 9 and 'does not wet' in 0, while guessing that metals alone are wetted gets 50. No nitride, silica or passivated face was among these. The search can miss a form's lowest cluster, and the slab, its mesh or a sheet's cell can be too small. A search of twice the effort from another seed, on 25 random pairs whose surface mostly stays intact, ended over 0.1 eV lower for 8 of 129 structures and as much higher for 1 (by at most 1.2 eV, or 11% of that one's binding against free atoms). It found 6 forms that the first hadn't, and missed 3. With a denser mesh (and a metal one layer thicker) or a wider sheet, the binding per atom of 12 clusters of four against free atoms moved by at most 0.09 eV (2%). Heaped less flat moved by at most 0.11 eV (10% of its mean size), but for one case whose new search missed the lowest heap, by 2.0 eV."], "members": [{"member": "4 atoms", "note": "Its own record lists doubts.", "r²SCAN+rVV10": 2.13, "RPBE": 1.97, "PBEsol": 2.1}, {"member": "5 atoms", "note": "Its own record lists doubts.", "r²SCAN+rVV10": 0.76, "RPBE": 0.73, "PBEsol": 0.78}, {"member": "6 atoms", "note": "Its own record lists doubts.", "r²SCAN+rVV10": 0.71, "RPBE": 0.56, "PBEsol": 0.63}], "agreement": {"margin": 0.05, "all methods": {"on_each_member's_sign": {"agree": 3, "disagree": 0}, "on_each_pair's_order": {"agree": 2, "disagree": 0, "too_close_to_tell": 1}}, "RPBE against r²SCAN+rVV10": {"on_each_member's_sign": {"agree": 3, "disagree": 0}, "on_each_pair's_order": {"agree": 2, "disagree": 0, "too_close_to_tell": 1}, "mean_difference": -0.113, "mean_absolute_difference_as_percent_of_the_mean_size": 9.4, "mean_absolute_difference_in_changes_between_members_as_percent_of_their_mean_size": 9.2}, "PBEsol against r²SCAN+rVV10": {"on_each_member's_sign": {"agree": 3, "disagree": 0}, "on_each_pair's_order": {"agree": 2, "disagree": 0, "too_close_to_tell": 1}, "mean_difference": -0.03, "mean_absolute_difference_as_percent_of_the_mean_size": 3.6, "mean_absolute_difference_in_changes_between_members_as_percent_of_their_mean_size": 7.0}}}]}